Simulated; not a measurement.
{"property": "wetting of a surface by a metal: the energies of its first pseudomorphic layers", "metal": "Pt", "substrate": "Rh(110)", "series": ["Whole layers on Rh(110), by the metal", "Whole layers of Pt, by the substrate"], "slab": "The slab was cut from the bulk crystal, and its lowest 3 atoms are held. Its cell has 11 atoms.", "method": "Plane-wave PAW DFT, with a dipole correction, a 18×13 k-mesh shifted off Γ and 0.15 eV of Gaussian smearing, from which the energies are extrapolated to none. r²SCAN+rVV10 (cutoff 570 eV) chose the structures. PBEsol (420 eV), rev-vdW-DF2 (420 eV) and RPBE (420 eV) relaxed those again wherever they give a value, with no wider search. Each of these has its own lattice constant. In the DFT code each final energy had a search for lower electronic states with collinear spins, which doesn't try every magnetic order. There is no spin–orbit, zero-point or thermal term, and no vibrations were calculated. The free atom is in each method's lowest state, which needn't be the real atom's.", "search": "Each layer has one atom in the face's smallest cell. It was relaxed from each deep hollow of the best stack so far. The stacks of two and three were also built whole on the clean slab, with each layer in either of its two deepest places, and relaxed. Each method then relaxed the best again from a shifted start with no symmetry, while the other places may be saddles. The buried layer began as the first, with its atom and the substrate's top one swapped. The face's smallest cell allows nothing with a longer period, such as a slightly denser or looser layer, a dislocation, a ripple, or an alloy or antiferromagnetic order within a layer, any of which could lie lower. The clean face is unreconstructed too, which favours wetting where the real one reconstructs.", "definitions": "A layer's energy is the best stack's with it less the best without it, for each atom, over the unstrained bulk metal. If the first is negative, a whole layer is lower than large islands on this bare surface, so the metal wets it in equilibrium. If it's positive, this pseudomorphic layer alone doesn't wet.", "known_errors": "This method missed our own mark against measurements. In r²SCAN+rVV10 the first layer's sign gave the observed growth in 29 of 35 pairs, and wrongly said 'wets' in 1 and 'does not wet' in 5, while guessing that metals alone are wetted gets 29. Most of the latter misses are cobalt's. Real growth needn't be in equilibrium, and no nitride or carbide was among those pairs. On twelve of their own faces, metals' layers, which should be zero, were within 0.04 eV of it (about 1% of their cohesive energies). The smallest cell can hold a layer that isn't stable. ", "doubts": ["Some of these results are doubtful; see the notes after them."], "layers'_energies_over_the_bulk_metal_eV": {"layer 1": {"r²SCAN+rVV10": -0.29, "PBEsol": -0.33, "rev-vdW-DF2": -0.33, "RPBE": -0.32}, "layer 2": {"r²SCAN+rVV10": -0.06, "PBEsol": -0.07, "rev-vdW-DF2": -0.06, "RPBE": -0.06}, "layer 3": {"r²SCAN+rVV10": 0.06, "PBEsol": 0.06, "rev-vdW-DF2": 0.06, "RPBE": 0.05}}, "agreement_on_the_sign": {"layer 1": "all 4 methods agree", "layer 2": "all 4 methods agree", "layer 3": "all 4 methods agree"}, "first_layer's_change_of_the_surface_energy_J_per_m2": {"r²SCAN+rVV10": -0.46, "PBEsol": -0.52, "rev-vdW-DF2": -0.51, "RPBE": -0.48}, "first_layer's_binding_against_free_atoms_eV": {"r²SCAN+rVV10": 6.4, "PBEsol": 6.74, "rev-vdW-DF2": 6.23, "RPBE": 5.15}, "first_layer_buried_under_the_substrate's_top_layer_over_lying_on_it_eV": {"r²SCAN+rVV10": 0.18, "PBEsol": 0.22, "rev-vdW-DF2": 0.23, "RPBE": 0.21}, "free_atom's_unpaired_electrons": {"r²SCAN+rVV10": 2.0, "PBEsol": 2.0, "rev-vdW-DF2": 2.0, "RPBE": 2.0}, "bulk_metal_cohesive_energy_eV": {"r²SCAN+rVV10": 6.11, "PBEsol": 6.41, "rev-vdW-DF2": 5.9, "RPBE": 4.83}, "in_r²SCAN+rVV10": {"surface_cell_ang": [[2.679, 0.0], [0.0, 3.788]], "bulk_metal": "fcc, with a = 3.926 Å", "principal_strains_of_the_layers_percent": {"against its own fcc (110)": [-3.5, -3.5]}, "clean_slab": {"work_function_eV": 4.58}, "with 1 layer": {"neighbours_beneath_from_the_first_layer_up": ["4 Rh at 2.66 Å and 1 Rh at 2.67 Å, and straight above Rh at a depth of 2.67 Å"], "bader_charges_from_the_first_layer_up_e": [-0.21], "Hirshfeld_moments_from_the_first_layer_up_muB": [0.07], "top_layer's_d_band_centre_within_-10_to_8_eV_of_the_Fermi_level_eV": -2.48, "work_function_eV": 5.28, "atoms_ang": ["Rh 0.000 0.000 2.000", "Rh 1.339 1.894 3.339", "Rh 0.000 0.000 4.679", "Rh 1.339 1.894 6.031", "Rh 0.000 0.000 7.353", "Rh 1.339 1.894 8.694", "Rh 0.000 0.000 10.037", "Rh 1.339 1.894 11.379", "Rh 0.000 0.000 12.692", "Rh 1.339 1.894 14.033", "Rh 0.000 0.000 15.387", "Pt 1.339 1.894 16.698"]}, "with 2 layers": {"neighbours_beneath_from_the_first_layer_up": ["4 Rh at 2.72 Å and 1 Rh at 2.76 Å, and straight above Rh at a depth of 2.76 Å", "4 Pt at 2.68 Å and 1 Rh at 2.78 Å, and straight above Rh at a depth of 2.78 Å"], "bader_charges_from_the_first_layer_up_e": [-0.09, -0.08], "Hirshfeld_moments_from_the_first_layer_up_muB": [0.01, 0.01], "top_layer's_d_band_centre_within_-10_to_8_eV_of_the_Fermi_level_eV": -2.33, "work_function_eV": 5.41, "atoms_ang": ["Rh 0.000 0.000 2.000", "Rh 1.339 1.894 3.339", "Rh 0.000 0.000 4.679", "Rh 1.339 1.894 6.035", "Rh 0.000 0.000 7.341", "Rh 1.339 1.894 8.698", "Rh 0.000 0.000 10.038", "Rh 1.340 1.894 11.358", "Rh 0.000 0.000 12.718", "Rh 1.340 1.894 14.026", "Rh 0.001 0.000 15.359", "Pt 1.340 1.894 16.787", "Pt 2.680 3.788 18.136"]}, "with 3 layers": {"neighbours_beneath_from_the_first_layer_up": ["4 Rh at 2.71 Å and 1 Rh at 2.72 Å, and straight above Rh at a depth of 2.72 Å", "4 Pt at 2.77 Å and 1 Rh at 2.91 Å, and straight above Rh at a depth of 2.91 Å", "4 Pt at 2.68 Å and 1 Pt at 2.86 Å, and straight above Pt at a depth of 2.86 Å"], "bader_charges_from_the_first_layer_up_e": [-0.12, 0.0, -0.05], "Hirshfeld_moments_from_the_first_layer_up_muB": [0.02, 0.01, 0.02], "top_layer's_d_band_centre_within_-10_to_8_eV_of_the_Fermi_level_eV": -2.27, "work_function_eV": 5.54, "atoms_ang": ["Rh 0.000 0.000 2.000", "Rh 1.339 1.894 3.339", "Rh 0.000 0.000 4.679", "Rh 1.339 1.894 6.034", "Rh 0.000 0.000 7.348", "Rh 1.340 1.894 8.693", "Rh 0.000 0.000 10.040", "Rh 1.340 1.894 11.367", "Rh 0.001 0.000 12.701", "Rh 1.340 1.894 14.039", "Rh 0.001 0.000 15.357", "Pt 1.341 1.894 16.758", "Pt 2.680 3.788 18.269", "Pt 4.020 5.682 19.614"]}, "with the buried layer": {"top_atoms_ang": ["Rh 0.000 0.000 12.687", "Rh 1.339 1.894 14.033", "Pt 0.000 0.000 15.480", "Rh 1.339 1.894 16.723"]}}, "notes_on_the_results": {"doubts": ["The program questioned the state or energy of the free atom in PBEsol (fractionally_occupied_shell) and the free atom in rev-vdW-DF2 (fractionally_occupied_shell).", "The clean slab is magnetic in r²SCAN+rVV10, which may be an artefact, and the energies there include whatever of that magnetism the metal quenches."]}, "run_times": ["r²SCAN+rVV10 relaxation of a bulk metal in the DFT code, 2 runs (1 atoms): 9 to 10 s each on 8 vCPUs (AMD EPYC).", "r²SCAN+rVV10 relaxation of a clean slab (11 atoms): 296 s on 16 vCPUs (AMD EPYC).", "r²SCAN+rVV10 relaxation of whole layers, with the search for lower states, in the DFT code, 16 runs (12 to 14 atoms): 320 to 2,029 s each on 8 vCPUs (AMD EPYC, AMD EPYC 9755, Intel Xeon).", "r²SCAN+rVV10 relaxation of whole layers from a shifted start, with no symmetry, in the DFT code, 5 runs (12 to 14 atoms): 185 to 928 s each on 8 vCPUs (AMD EPYC, Intel Xeon).", "PBEsol relaxation of a bulk metal in the DFT code, 2 runs (1 atoms): 7 to 8 s each on 8 vCPUs (AMD EPYC).", "PBEsol relaxation of a clean slab (11 atoms): 32 s on 16 vCPUs (AMD EPYC).", "PBEsol relaxation of whole layers, with the search for lower states, in the DFT code, 4 runs (12 to 14 atoms): 72 to 123 s each on 8 vCPUs (AMD EPYC).", "PBEsol relaxation of whole layers from a shifted start, with no symmetry, in the DFT code, 4 runs (12 to 14 atoms): 53 to 73 s each on 8 vCPUs (AMD EPYC).", "rev-vdW-DF2 relaxation of a bulk metal in the DFT code, 2 runs (1 atoms): 8 to 9 s each on 8 vCPUs (AMD EPYC).", "rev-vdW-DF2 relaxation of a clean slab (11 atoms): 38 s on 16 vCPUs (AMD EPYC).", "rev-vdW-DF2 relaxation of whole layers, with the search for lower states, in the DFT code, 4 runs (12 to 14 atoms): 93 to 128 s each on 8 vCPUs (AMD EPYC).", "rev-vdW-DF2 relaxation of whole layers from a shifted start, with no symmetry, in the DFT code, 4 runs (12 to 14 atoms): 54 to 89 s each on 8 vCPUs (AMD EPYC).", "RPBE relaxation of a bulk metal in the DFT code, 2 runs (1 atoms): 8 s each on 8 vCPUs (AMD EPYC).", "RPBE relaxation of a clean slab (11 atoms): 40 s on 16 vCPUs (AMD EPYC).", "RPBE relaxation of whole layers, with the search for lower states, in the DFT code, 4 runs (12 to 14 atoms): 111 to 156 s each on 8 vCPUs (AMD EPYC).", "RPBE relaxation of whole layers from a shifted start, with no symmetry, in the DFT code, 4 runs (12 to 14 atoms): 54 to 78 s each on 8 vCPUs (AMD EPYC).", "r²SCAN+rVV10 single point of a clean slab, with the search for lower states, in the DFT code (11 atoms): 294 s on 16 vCPUs (AMD EPYC).", "r²SCAN+rVV10 states of a free atom in the DFT code (1 atoms): 323 s on 8 vCPUs (AMD EPYC).", "PBEsol single point of a clean slab, with the search for lower states, in the DFT code (11 atoms): 56 s on 16 vCPUs (AMD EPYC).", "PBEsol states of a free atom in the DFT code (1 atoms): 16 s on 8 vCPUs (AMD EPYC).", "rev-vdW-DF2 single point of a clean slab, with the search for lower states, in the DFT code (11 atoms): 64 s on 16 vCPUs (AMD EPYC).", "rev-vdW-DF2 states of a free atom in the DFT code (1 atoms): 41 s on 8 vCPUs (AMD EPYC).", "RPBE single point of a clean slab, with the search for lower states, in the DFT code (11 atoms): 69 s on 16 vCPUs (AMD EPYC).", "RPBE states of a free atom in the DFT code (1 atoms): 24 s on 8 vCPUs (AMD EPYC)."]}